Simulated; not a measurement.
{"title": "Electromigration barriers: the Si interstitial in Pt2Si", "crystal": {"formula": "Pt2Si", "structure": "space group I4/mmm", "space group": "I4/mmm (139)", "r²SCAN conventional cell's edges in Å, and its angles": [3.944, 3.944, 5.959, 90.0, 90.0, 90.0]}, "method": "Plane-wave PAW DFT in our DFT code, in a periodic cell of 96 sites, at the perfect crystal's lattice at 0 K, with no spin–orbit coupling or zero-point energy. The learned potential PET-MAD proposed the starting structures, and gives none of the values. Structures and vibrations are r²SCAN's, without spin, with 0.25 eV of Gaussian smearing and k-points about 0.20 Å⁻¹ apart. Energies are single points on an interpolated mesh that is three times as fine, extrapolated from 0.15 eV of smearing to none, each with a search for lower electronic and magnetic states at 0.40 Å⁻¹. PBEsol and RPBE take those structures, scaled to their own volumes of the crystal. The smooth cutoff's middle is 570 eV in r²SCAN and 360 eV in the others. Each energy is corrected to zero pressure, by r²SCAN's stress and bulk modulus. The vibrations of the saddle of hop 4 were run separately, in 12 minutes on an H100, and aren't among its listed runs.", "lab_check": "This method missed its lab check. The main method differed from the measured values of 12 energies of vacancies' formation and migration by 12% on average; 5 elements' activation energies of self-diffusion by 3% on average; 5 elements' diffusion coefficients at high temperatures by a factor of 6.9 on average (all too low); 7 tracers' activation energies in compounds by 27% on average (5 too high); and 4 tracers' diffusion coefficients in compounds by a factor of 110 on average (all too low). Those are in Al, Co, Cu, Mo, MoSi2, Ni2Si, Ni3Al, NiAl, TiAl and W, and we found no firm value for Ru, Rh or Ir. Only the compounds' tracers were outside our limits. Compounds were taken as exactly stoichiometric, though a slight excess of one element can move their energies by more than these misses.", "our_tests": "In r²SCAN, in five or six crystals of high symmetry, cells of over twice the size moved 24 single defects' formation energies by 2% on average (0.13 eV at most), and 10 vacancies' barriers by 2% (0.08 eV). One of those cells' 9 searches for an interstitial missed its lowest form, by 0.2 eV. Denser k-points moved such energies by under 1% on average, and prefactors by up to threefold. A second search, on another potential, repeated 20 of 20 defects' barriers, and VASP's single points differed on 13 by under 1% on average (0.04 eV at most). A search can still miss a lower form or route. ", "about": "As this defect travels it carries 1 Si atom with it. A migration barrier is the highest saddle of the lowest route found on which the defect advances without end, over the lowest form that has the same atoms, which needn't lie on that route. How much it carries depends on its number too, so the activation energy adds its formation energy, with atoms taken from or given to the bulk. That is an effective energy at 300 °C, with the chemical potentials that the bulk's single defects set at the exact composition. Rates are from classical harmonic transition-state theory, with the forms in equilibrium with each other, and are poor for barriers under about 0.15 eV. All methods use r²SCAN's vibrations of all the free atoms, in which any mode under 1.0 THz counts as that, but for a saddle's unstable one. Diffusion is that of a walk on the listed hops. A hop with no prefactor of its own takes that of r²SCAN's limiting one, and a form with no vibrations of its own takes the entropy of r²SCAN's lowest. The walk's count of parallel paths can be threefold off. The temperatures stand for a working chip, an accelerated test and the hottest step in making its wiring, at zero pressure. The current's force isn't calculated here. Lengths are in Å, volumes in Å³, charges in e and moments in μB. Bader charges are rough, and are left out where the program found their basins unstable.", "search": {"about": "The potential tried the extra atom's hops, alone and in exchange with a neighbour. The defect could have at most two further misplaced atoms or empty sites, within about 5 Å. It sought no saddle over 7 eV. r²SCAN screened the likely hops by single points, and refined the lowest routes by climbing-image elastic bands.", "on the potential": {"forms": 7, "elastic bands": 287}, "in r²SCAN": {"single points": 22, "relaxations": 8, "elastic bands": 9}}, "effective formation energy of its lowest form, eV": {"r²SCAN": 3.11, "PBEsol": 2.73, "RPBE": 2.77, "spread": "0.38 eV, or 13% of their mean size"}, "supercell": [[0.0, 0.0, -11.9184], [-7.8876, 7.8876, 5.9592], [7.8876, 7.8876, -5.9592]], "perfect crystal, in r²SCAN": {"Si": {"mean Bader charge": 1.6, "mean Bader volume": 7.7}, "Pt": {"mean Bader charge": -0.8, "mean Bader volume": 19.3}}, "forms, with energies over each method's lowest": [{"form": 1, "energy, eV": {"r²SCAN": 0.0, "PBEsol": 0.0, "RPBE": 0.0}, "in r²SCAN": {"parts": [{"part": "Si interstitial", "neighbours": {"Pt": "8 at 2.49", "Si": "4 at 2.88, 2 at 3.10"}, "Bader charge": 1.44, "Bader volume": 7.6}], "structure": {"elements, in order": "Si33Pt64", "positions": [[-2.0329, 2.0331, -8.9389], [0.0, 0.0, -5.8347], [2.0331, 2.0331, -8.9387], [3.9438, 3.9439, -11.9183], [5.8548, 5.8543, -14.8981], [-3.9438, 3.9437, -5.9592], [-1.9524, 5.8952, -8.9388], [-1.992, 1.992, -2.9797], [0.0, 3.9821, -5.9158], [1.9524, 5.8953, -8.9388], [3.9056, 7.8876, -11.8752], [0.0001, 0.0001, -0.1247], [1.9921, 1.9922, -2.9796], [3.9439, 3.9439, -5.9592], [5.8956, 5.8958, -8.9389], [-5.8546, 5.8546, -2.9797], [-3.9055, 7.8877, -6.0026], [-1.9523, 9.8801, -8.9388], [-3.9438, 3.9438, 0.0], [-1.9925, 5.9352, -2.9796], [0.0, 7.8875, -5.9592], [1.9524, 9.88, -8.9389], [0.0, 3.9821, -0.0433], [1.9925, 5.9353, -2.9796], [3.9057, 7.8876, -6.0026], [-5.8955, 5.8955, 2.9795], [-3.9054, 7.8877, 0.0434], [-1.9924, 9.84, -2.9796], [0.0001, 11.793, -5.9158], [0.0, 7.8876, 0.0], [1.9924, 9.8399, -2.9797], [0.0001, 11.7931, -0.0435], [0.0003, 0.0, 2.9795], [-1.9581, 3.9394, -7.4216], [0.0001, 1.9644, -7.406], [0.0, 1.9932, -4.4385], [-5.8943, 7.8877, 1.5208], [1.9582, 3.9396, -7.4216], [-3.9481, 9.8458, -1.4624], [3.9274, 5.9032, -10.4145], [-1.9845, 11.815, -4.4551], [5.9235, 7.8877, -13.3657], [0.0001, 13.811, -7.4061], [-3.9482, 5.9296, -4.4969], [-1.9846, 3.9602, -4.4552], [-1.9581, 7.8876, -7.468], [0.0, 5.9147, -7.4409], [-1.9845, 3.9602, -1.5039], [0.0001, 1.9933, -1.5209], [0.0, 5.9295, -4.4504], [1.9846, 3.9603, -4.4552], [1.9581, 7.8876, -7.468], [3.9275, 5.9032, -7.4632], [3.9274, 9.8721, -10.4144], [5.8945, 7.8876, -10.3978], [0.0, 1.9644, -10.4716], [-5.9234, 7.8876, -4.5125], [1.9846, 3.9603, -1.5039], [-3.9273, 9.8723, -7.4631], [3.9483, 5.9295, -4.4967], [-1.958, 11.8358, 1.4623], [5.8946, 7.8877, -7.48], [0.0001, 13.7821, -1.521], [-5.9232, 7.8877, -1.4466], [-3.9482, 5.9295, -1.4624], [-3.9482, 9.8457, -4.4968], [-1.9729, 7.8876, -4.4775], [-1.9579, 11.8358, -7.4213], [0.0001, 9.8604, -7.4409], [-3.9273, 5.9031, 1.5039], [-1.9581, 3.9395, 1.4624], [-1.9729, 7.8876, -1.4817], [0.0, 5.9295, -1.5088], [0.0, 9.8456, -4.4504], [1.9729, 7.8876, -4.4776], [1.9581, 11.8357, -7.4217], [3.9275, 9.8721, -7.4632], [-0.0001, 5.9148, -10.4368], [1.958, 3.9396, -10.4559], [1.9728, 7.8876, -1.4818], [3.9483, 5.9296, -13.3809], [3.9483, 9.8456, -4.4968], [5.9234, 7.8875, -4.5123], [-5.8942, 7.8877, 4.4382], [-3.9274, 5.903, -7.4632], [-3.9274, 9.8722, 1.5041], [-1.9581, 7.8877, 1.5088], [-1.9845, 11.8151, -1.504], [0.0, 9.8457, -1.5088], [0.0001, 13.782, -4.4385], [1.9846, 11.815, -4.4553], [0.0, 9.8605, -10.4368], [1.9581, 7.8876, -10.4097], [1.9846, 11.815, -1.5041], [3.9482, 9.8456, -13.3808], [0.0001, 13.8108, -10.4719], [1.9581, 11.8358, -10.4561]]}}}, {"form": 2, "energy, eV": {"r²SCAN": 1.02, "PBEsol": 1.1, "RPBE": 0.92}, "in r²SCAN": {"parts": ["Si on Pt's site", {"part": "Pt interstitial", "neighbours": {"Si": "1 at 2.28, 2 at 2.42, 1 at 2.85", "Pt": "1 at 2.61, 2 at 2.66, 2 at 2.82"}}], "the parts' distances from each other, from an antisite's lattice site": [1.77]}}, {"form": 3, "energy, eV": {"r²SCAN": 1.08, "PBEsol": 1.2, "RPBE": 0.96}, "in r²SCAN": {"parts": [{"part": "Si interstitial", "neighbours": {"Pt": "1 at 2.32, 1 at 2.33, 1 at 2.39, 1 at 2.41", "Si": "1 at 2.50, 1 at 2.52, 1 at 2.60"}}], "dumbbell": "Si and Pt share Pt's site, 2.32 Å apart.", "other atoms far off any site, with that distance": [["Pt", 1.64]]}}, {"form": 4, "energy, eV": {"r²SCAN": 1.11, "PBEsol": 1.43, "RPBE": 1.02}, "in r²SCAN": {"parts": [{"part": "Si interstitial", "neighbours": {"Si": "1 at 2.21", "Pt": "4 at 2.32"}}], "dumbbell": "Si and Si share Si's site, 2.21 Å apart along about ⟨110⟩.", "other atoms far off any site, with that distance": [["Si", 1.1]]}}, {"form": 5, "energy, eV": {"r²SCAN": 1.13, "PBEsol": 1.14, "RPBE": 0.98}, "in r²SCAN": {"parts": [{"part": "Si interstitial", "neighbours": {"Pt": "1 at 2.34, 2 at 2.38, 1 at 2.51, 2 at 2.70", "Si": "2 at 2.60, 1 at 2.78"}}], "dumbbell": "Si and Pt share Pt's site, 2.35 Å apart along about ⟨010⟩.", "other atoms far off any site, with that distance": [["Pt", 1.53]]}}], "hops, with energies likewise": [{"hop": 1, "from form": 3, "to form": 2, "moves": ["Si goes 1.1 Å, from off the sites to Pt's site"], "saddle, eV": {"r²SCAN": 1.17, "PBEsol": 1.24, "RPBE": 1.06}, "r²SCAN Vineyard prefactor from form 1, THz": 0.33}, {"hop": 2, "from form": 1, "to form": 5, "moves": ["Pt goes 1.57 Å along about ⟨02-1⟩, from Pt's site to off the sites"], "saddle, eV": {"r²SCAN": 1.16, "PBEsol": 1.18, "RPBE": 0.99}}, {"hop": 3, "from form": 3, "to form": 1, "moves": ["Pt goes 1.61 Å, from off the sites to Pt's site", "Si goes 1.3 Å along about ⟨021⟩"], "saddle, eV": {"r²SCAN": 1.15, "PBEsol": 1.27, "RPBE": 1.0}, "r²SCAN Vineyard prefactor from form 1, THz": 0.32}, {"hop": 4, "from form": 4, "to form": 1, "moves": ["Si goes 1.68 Å along about ⟨110⟩", "Si goes 1.02 Å along about ⟨110⟩, from off the sites to Si's site"], "saddle, eV": {"r²SCAN": 1.29, "PBEsol": 1.45, "RPBE": 1.14}, "r²SCAN Vineyard prefactor from form 1, THz": 0.17}, {"hop": 5, "from form": 5, "to form": 2, "moves": ["Si goes 1.75 Å along about ⟨011⟩, from off the sites to Pt's site"], "saddle, eV": {"r²SCAN": 1.5, "PBEsol": 1.57, "RPBE": 1.34}, "r²SCAN Vineyard prefactor from form 1, THz": 1.2, "note": "To within 0.15 Å, its saddle is also that of hop 6, and they share its rate in the diffusion."}, {"hop": 6, "from form": 1, "to form": 1, "moves": ["Si goes 4.08 Å along about ⟨1-11⟩", "Pt swings aside and back"], "saddle, eV": {"r²SCAN": 1.5, "PBEsol": 1.57, "RPBE": 1.34}, "r²SCAN Vineyard prefactor from form 1, THz": 1.1, "note": "To within 0.15 Å, its saddle is also that of hop 5, and they share its rate in the diffusion."}], "directions": {"in the basal plane": {"the hops in one period of r²SCAN's route, each in some orientation and sense": [1, 1, 3, 3], "limiting hop": {"r²SCAN": 1, "PBEsol": 3, "RPBE": 1}, "migration barrier, eV": {"r²SCAN": 1.17, "PBEsol": 1.27, "RPBE": 1.06, "spread": "0.21 eV, or 18% of their mean size"}, "activation energy, with its formation, eV": {"r²SCAN": 4.28, "PBEsol": 4.0, "RPBE": 3.82, "spread": "0.46 eV, or 11% of their mean size"}, "r²SCAN migration volume": 5.1, "rates": {"r²SCAN unstable mode, i THz": 2.5, "r²SCAN Vineyard prefactor from form 1, in the fixed cell, THz": 0.33, "prefactor with thermal expansion, as used, THz": 3.1, "prefactor in a method with another limiting hop or lowest form, from r²SCAN's vibrations of those, with thermal expansion, as used, THz": {"PBEsol": 5.5}, "log10 of the passages over one such saddle each way, per second, over the number of defects in the lowest form": {"100 °C": {"r²SCAN": -3.3, "PBEsol": -4.4, "RPBE": -1.8, "spread": 2.6}, "300 °C": {"r²SCAN": 2.2, "PBEsol": 1.6, "RPBE": 3.2, "spread": 1.6}, "400 °C": {"r²SCAN": 3.7, "PBEsol": 3.2, "RPBE": 4.6, "spread": 1.4}}}, "log10 of the defect's own diffusion coefficient at 300 °C, in cm²/s": {"r²SCAN": -12.4, "PBEsol": -13.2, "RPBE": -11.3}, "limiting saddle, in r²SCAN": {"moving atoms": [{"element": "Si", "off the straight line": 0.07, "neighbours": {"Pt": "1 at 2.29, 1 at 2.39, 1 at 2.45, 1 at 2.62", "Si": "1 at 2.39, 1 at 2.55, 1 at 2.63"}, "Bader charge": 1.2, "Bader volume": 10.2}], "structure": {"elements, in order": "Si33Pt64", "positions": [[-1.9692, 1.9345, -8.9406], [-0.0067, 0.0269, -5.9678], [1.9088, 1.9913, -8.9225], [3.9659, 3.9404, -11.9066], [5.9171, 5.9469, -14.8837], [-4.0967, 3.8988, -5.8043], [-1.9707, 5.9825, -9.0541], [-1.9503, 1.9221, -3.0049], [0.1861, 3.9091, -5.8674], [1.9383, 5.912, -8.9445], [3.9289, 7.8109, -11.858], [-0.002, 0.0123, 0.0047], [2.0143, 1.9273, -2.9724], [3.9655, 3.95, -5.9605], [5.9466, 5.9031, -8.93], [-5.9794, 5.9554, -2.947], [-3.951, 7.969, -5.8876], [-1.9697, 9.8395, -8.9331], [-3.9911, 3.9386, -0.1516], [-1.9488, 5.9501, -3.0103], [-0.0033, 7.8923, -5.9485], [1.9084, 9.8205, -8.9114], [0.1194, 3.9341, -0.102], [2.0033, 5.9407, -2.9783], [3.9404, 7.8609, -5.9884], [-5.822, 5.9435, 2.9983], [-3.9544, 7.9143, -0.0405], [-1.9469, 9.8826, -2.9669], [0.0017, 11.8347, -5.9313], [-0.0052, 7.8815, -0.0155], [2.0559, 9.8308, -2.9724], [-0.001, 11.8378, 0.0032], [-1.8791, 4.3963, -6.9606], [-0.0664, 2.0608, -7.421], [0.0269, 1.9511, -4.4456], [-5.8969, 7.8807, 1.4782], [1.9862, 3.959, -7.4656], [-3.9466, 9.8748, -1.5005], [3.9439, 5.8939, -10.393], [-1.9553, 11.8338, -4.4557], [5.8845, 7.9318, -13.3822], [-0.0264, 13.8263, -7.4175], [-3.9733, 5.9421, -4.3541], [-1.973, 3.9569, -4.5471], [-1.9932, 7.867, -7.4429], [-0.0644, 5.8832, -7.4233], [-1.9653, 3.9284, -1.7069], [0.0174, 1.9654, -1.5152], [0.0379, 5.9292, -4.4561], [2.0385, 3.9399, -4.4104], [1.9435, 7.851, -7.4477], [3.9499, 5.9104, -7.457], [3.9283, 9.8292, -10.321], [5.9291, 7.861, -10.4202], [-0.0237, 1.9931, -10.4409], [-5.9373, 7.9159, -4.4384], [2.025, 3.9384, -1.5194], [-3.9184, 9.8581, -7.4378], [3.9671, 5.9223, -4.47], [-1.9627, 11.8358, 1.5032], [5.9264, 7.88, -7.4584], [0.02, 13.8183, -1.4937], [-5.9377, 7.9173, -1.4859], [-3.9521, 5.9269, -1.5476], [-3.949, 9.8859, -4.4201], [-1.9578, 7.916, -4.4479], [-1.9582, 11.8338, -7.4435], [-0.0242, 9.8452, -7.423], [-3.9374, 5.9156, 1.3403], [-1.9118, 3.9618, 1.0042], [-1.967, 7.8946, -1.5109], [-0.0045, 5.8948, -1.5225], [0.0344, 9.8692, -4.4482], [1.9941, 7.8965, -4.4759], [1.9226, 11.8316, -7.4583], [3.9234, 9.8319, -7.5051], [0.0007, 5.9114, -10.4664], [1.9685, 3.9443, -10.434], [1.9346, 7.8265, -1.4695], [3.9656, 5.9126, -13.3988], [3.9616, 9.8664, -4.626], [5.9106, 7.8982, -4.4844], [-5.9134, 7.9024, 4.4991], [-3.99, 5.9427, -7.13], [-3.9216, 9.859, 1.4777], [-1.9764, 7.9029, 1.4348], [-1.9544, 11.8356, -1.481], [0.0199, 9.8524, -1.5019], [0.0355, 13.8039, -4.4538], [2.0093, 11.8345, -4.4799], [-0.0166, 9.8499, -10.4383], [1.9547, 7.8741, -10.4129], [1.94, 11.8431, -1.4774], [3.7799, 9.7927, -13.1389], [-0.019, 13.8218, -10.4244], [1.9097, 11.8333, -10.3347], [-3.2695, 3.9098, -8.7086]]}}}, "along c": {"the hops in one period of r²SCAN's route, each in some orientation and sense": [5, 1, 3, 2], "limiting hop": {"r²SCAN": 5, "PBEsol": 6, "RPBE": 5}, "migration barrier, eV": {"r²SCAN": 1.5, "PBEsol": 1.57, "RPBE": 1.34, "spread": "0.22 eV, or 15% of their mean size"}, "activation energy, with its formation, eV": {"r²SCAN": 4.61, "PBEsol": 4.3, "RPBE": 4.11, "spread": "0.50 eV, or 12% of their mean size"}, "r²SCAN migration volume": 6.4, "rates": {"r²SCAN unstable mode, i THz": 3.6, "r²SCAN Vineyard prefactor from form 1, in the fixed cell, THz": 1.2, "prefactor with thermal expansion, as used, THz": 19.0, "prefactor in a method with another limiting hop or lowest form, from r²SCAN's vibrations of those, with thermal expansion, as used, THz": {"PBEsol": 19.0}, "log10 of the passages over one such saddle each way, per second, over the number of defects in the lowest form": {"100 °C": {"r²SCAN": -6.9, "PBEsol": -7.9, "RPBE": -4.9, "spread": 3.0}, "300 °C": {"r²SCAN": 0.1, "PBEsol": -0.5, "RPBE": 1.5, "spread": 2.0}, "400 °C": {"r²SCAN": 2.1, "PBEsol": 1.5, "RPBE": 3.2, "spread": 1.7}}}, "log10 of the defect's own diffusion coefficient at 300 °C, in cm²/s": {"r²SCAN": -14.0, "PBEsol": -14.7, "RPBE": -12.7}, "limiting saddle, in r²SCAN": {"moving atoms": [{"element": "Si", "off the straight line": 0.03, "neighbours": {"Pt": "1 at 2.24, 2 at 2.31", "Si": "1 at 2.37, 2 at 2.58"}, "Bader charge": 1.58, "Bader volume": 9.2}], "structure": {"elements, in order": "Si33Pt64", "positions": [[0.0115, -0.0085, -5.9615], [2.0035, 1.9577, -8.9261], [3.9365, 3.9385, -11.9164], [5.9157, 5.9042, -14.895], [-3.9586, 3.933, -5.9835], [-1.9718, 5.8428, -8.9477], [-1.972, 1.8859, -3.0476], [0.0148, 3.933, -5.9835], [2.0727, 5.9289, -8.8671], [3.9324, 7.8791, -11.9208], [-0.0051, 0.0114, -0.0051], [1.9485, 1.9831, -2.9811], [3.9647, 3.9178, -5.9408], [5.9157, 5.8968, -8.9319], [-5.929, 5.9327, -3.0159], [-3.9451, 7.9157, -5.9736], [-1.9719, 9.8475, -8.9391], [-4.1143, 4.0501, -0.0012], [-1.9718, 5.9606, -3.0939], [0.0013, 7.9156, -5.9736], [1.9953, 9.8707, -8.9403], [0.1704, 4.0501, -0.0012], [1.9852, 5.9327, -3.0158], [3.9488, 7.8989, -5.9643], [-6.0166, 5.9289, 3.0514], [-3.9867, 7.831, 0.0203], [-1.9719, 9.8383, -2.9606], [0.0074, 11.8261, -5.9572], [0.0429, 7.8312, 0.0203], [1.9403, 9.8454, -2.9669], [-0.021, 11.8055, 0.0184], [-1.9719, 1.9045, -8.7757], [-1.972, 3.1424, -10.8011], [-1.9719, 3.9379, -7.464], [0.0377, 1.9579, -7.4481], [-0.0262, 1.9952, -4.4874], [-6.003, 7.9398, 1.5223], [2.0039, 3.9299, -7.4248], [-3.9306, 9.8261, -1.4648], [3.9646, 5.9057, -10.4261], [-1.9719, 11.8151, -4.4695], [5.9157, 7.8558, -13.3741], [-0.0046, 13.7959, -7.4548], [-3.9578, 5.93, -4.5296], [-1.9719, 3.9599, -4.594], [-1.9719, 7.8651, -7.4655], [0.0144, 5.9075, -7.3909], [-1.9718, 3.8869, -1.8632], [0.0074, 1.9987, -1.4927], [0.014, 5.93, -4.5296], [1.9759, 3.9429, -4.491], [1.985, 7.8979, -7.4272], [3.9763, 5.9112, -7.4055], [3.97, 9.8828, -10.4467], [5.9157, 7.8628, -10.451], [0.0026, 1.9834, -10.4753], [-5.9195, 7.9051, -4.4779], [2.0017, 3.9554, -1.5407], [-3.9447, 9.8585, -7.4652], [3.9516, 5.9183, -4.4695], [-1.9719, 11.8165, 1.5087], [5.9157, 7.8985, -7.4483], [-0.0326, 13.7988, -1.4463], [-5.9096, 7.8676, -1.49], [-3.9425, 5.9031, -1.6118], [-3.9359, 9.8616, -4.4655], [-1.9719, 7.912, -4.505], [-1.9719, 11.8216, -7.4464], [0.0009, 9.8585, -7.4652], [-4.0811, 6.0734, 1.7215], [-1.9722, 5.2533, 0.373], [-1.9719, 7.848, -1.4666], [-0.0013, 5.9032, -1.6115], [-0.0078, 9.8616, -4.4655], [1.9757, 7.905, -4.4779], [1.9421, 11.843, -7.5], [3.9365, 9.8863, -7.4518], [0.1374, 6.073, -10.1975], [1.9993, 3.9546, -10.3729], [1.9659, 7.8676, -1.49], [3.9484, 5.9083, -13.414], [3.9411, 9.8709, -4.516], [5.9157, 7.8822, -4.4472], [-5.9288, 7.8979, 4.4913], [-3.9583, 5.9075, -7.3907], [-3.9593, 9.8421, 1.4906], [-1.9718, 7.9049, 1.5116], [-1.9719, 11.8098, -1.4759], [-0.0132, 9.8261, -1.4648], [-0.0209, 13.7933, -4.4669], [1.9446, 11.8423, -4.4136], [0.0156, 9.8422, -10.4278], [2.0591, 7.9398, -10.3962], [1.9399, 11.8176, -1.4656], [3.9061, 9.8456, -13.4073], [-0.0079, 13.806, -10.4287], [1.9679, 11.8306, -10.4503]]}}}}, "for reference, copper's vacancy, calculated alike": {"migration barrier, eV": {"r²SCAN": 0.81, "PBEsol": 0.82, "RPBE": 0.69}, "activation energy, with its formation, eV": {"r²SCAN": 1.96, "PBEsol": 2.07, "RPBE": 1.68}}, "run_times": ["r²SCAN relaxation of the crystal, and its stresses in each functional, in our DFT code (3 atoms): 110 s on 16 vCPUs (AMD EPYC).", "r²SCAN relaxation in our DFT code (96 atoms): 26 s on 16 vCPUs (AMD EPYC).", "r²SCAN single point, with a search for lower electronic states, in our DFT code (96 atoms): 532 s on 16 vCPUs (AMD EPYC).", "PBEsol single point, with a search for lower electronic states, in our DFT code (96 atoms): 194 s on 16 vCPUs (AMD EPYC).", "RPBE single point, with a search for lower electronic states, in our DFT code (96 atoms): 178 s on 16 vCPUs (AMD EPYC).", "r²SCAN vibrations in our DFT code, 7 runs (96 to 97 atoms): 18 to 2,010 s each on one H200.", "search for forms and paths on a learned potential (97 atoms): 4,566 s on 16 vCPUs (AMD EPYC).", "r²SCAN single points on proposed structures in our DFT code, 4 runs (97 atoms): 23 to 26 s each on one H200.", "r²SCAN relaxation in our DFT code, 8 runs (97 atoms): 10 to 20 s each on one H200.", "r²SCAN climbing-image elastic band in our DFT code, 9 runs (97 atoms): 32 to 77 s each on one H200.", "r²SCAN single point, with a search for lower electronic states, in our DFT code, 11 runs (97 atoms): 22 to 31 s each on one H200.", "PBEsol single point, with a search for lower electronic states, in our DFT code, 11 runs (97 atoms): 14 to 24 s each on one H200.", "RPBE single point, with a search for lower electronic states, in our DFT code, 11 runs (97 atoms): 13 to 29 s each on one H200."]}